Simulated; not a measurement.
{"material": "R-3c Ga₂O₃(10-11) on Pnma YAlO₃(110)", "family": "junctions of semiconductors and insulators", "design": {"substrate": "YAlO3", "film": "Ga2O3 R-3c", "fit": 1}, "method": "One abrupt interface between two stoichiometric slabs in vacuum, at 0 K, with the film strained to the substrate. Indices are on the axes of each space group's standard setting. Each crystal was relaxed beforehand in r²SCAN+rVV10 in VASP. The learned potential PET-MAD ranked its faces and endings, and with D3 chose the arrangement, and but for magnetic metals and some other magnets set the film's thinning and inner displacements and each slab's far face, which DFT holds as they are. r²SCAN+rVV10 in our DFT code (PAW, 480 eV, dipole correction) relaxed up to 6 Å on each side of the interface, and the same atoms of each slab alone, for up to three pairs of endings. The values are those of the pair with the highest work of separation less the cost of its two cuts, which is the potential's less what the bare slabs gain in DFT. Band edges are those of the unstrained bulk crystals in HSE06, plus any spin–orbit shift from r²SCAN in VASP, lined up by the atoms' potentials in each slab's middle, and followed to the interface along any field there.", "check_against_measurements": {"summary": "The valence offsets were compared with published measurements on 103 pairs, whatever face was measured, and the conduction offsets on 40, many of them derived from measured gaps. They were 0.91 and 0.93 eV off (root mean square). Half of the valence offsets were within 0.38 eV, but 19 missed by over 1 eV, and the worst by 3.9 eV. Sorted afterwards, those with a face that is said to be made neutral by a partly filled plane, or with a warning of a field, did no better than predicting no change, and those with a gap of over 6 eV were about 1.2 eV off. The work and the dipole are unchecked. About a fifth of the library was added after this comparison: most of its magnets, ordered alloys and semimetals, every crystal of over 24 atoms, and those with Pr, Nd or a noble gas.", "properties": {"valence offset": {"bar": "missed, with a mean error in a change of 0.92 eV, against a bar of 0.35 and 1.76 for predicting no change", "least_change_taken_as_resolved": "0.95 eV"}, "conduction offset": {"bar": "missed, with a mean error in a change of 0.70 eV, against a bar of 0.35 and 1.42 for predicting no change", "least_change_taken_as_resolved": "0.95 eV"}}}, "known_limit": "Our DFT code often warns that a k-mesh, which is shifted off Γ, lacks the crystal's symmetry. For 107 bulk crystals with that warning, the HSE06 gaps were within 0.1 eV of VASP's. Its effect on the slabs is untested.", "warnings": ["Nothing tests how far the two crystals would react in time, or whether this interface could be grown. Other faces, endings or oxygen contents can give very different values."], "caution": "Some of these results are doubtful; see the notes after them.", "substrate": {"formula": "YAlO3", "space_group": "Pnma", "lattice_lengths_A": [5.308, 7.359, 5.168], "face": "(110)", "cells_in_the_ending": 1, "outer_planes_before_relaxing": "O₂, YO at 0.4 Å, Al₂ at 1.2 Å, YO₂ at 2.0 Å (the cut goes through a plane of YO₅, and leaves it partly filled, with O₂)", "on_the_relaxed_bare_face": "each element's outermost atom lies at a depth of 0.0 Å for O, 0.2 Å for Y and 1.1 Å for Al", "hse06_gap_eV": 7.36, "r2scan_rvv10_gap_without_spin_orbit_coupling_eV": 6.24, "spin_orbit_coupling_included": true, "bare_ionisation_energy_eV": 7.78, "bare_electron_affinity_eV": 0.42}, "film": {"formula": "Ga2O3", "space_group": "R-3c", "lattice_lengths_A": [4.985, 4.985, 13.421], "face": "(10-11)", "cells_in_the_ending": 1, "outer_planes_before_relaxing": "O, Ga at 0.4 Å, O at 0.8 Å, Ga at 1.2 Å", "on_the_relaxed_bare_face": "each element's outermost atom lies at a depth of 0.0 Å for O and 0.7 Å for Ga", "note": "The lattice lengths are the unstrained crystal's, and the bare levels the strained film's.", "hse06_gap_eV": 4.63, "r2scan_rvv10_gap_without_spin_orbit_coupling_eV": 3.53, "spin_orbit_coupling_included": true, "bare_ionisation_energy_eV": 9.09, "bare_electron_affinity_eV": 4.46}, "fit": "2 cells of Ga₂O₃(10-11) on 1 of YAlO₃(110), with [1-210] along [001], in 46.9 Å² and 180 atoms; the film is strained by +3.7% and −3.5% in the plane and +0.0% along its normal", "values": {"valence_offset_eV": -0.32, "conduction_offset_eV": -3.04, "work_of_separation_J_per_m2": 2.9, "shortest_distance_across_A": 1.85, "interface_dipole_eV": 1.0, "alignment": "staggered (type II), with the lower conduction edge in Ga₂O₃ and the higher valence edge in YAlO₃"}, "standard_errors": {}, "definitions": {"valence_offset_eV": "The film's valence edge less the substrate's.", "conduction_offset_eV": "The film's conduction edge less the substrate's.", "work_of_separation_J_per_m2": "The energy to part the interface into two relaxed slabs, with the film still strained.", "shortest_distance_across_A": "The shortest distance between an atom of the substrate and one of the film.", "interface_dipole_eV": "How far joining raises the film's levels against the substrate's, from where a common vacuum level puts them."}, "search": ["the learned potential PET-MAD, with D3's dispersion, relaxed 64 placings of 2 pairs of endings, and has a work of separation of 2.96 J/m² for this one", "YAlO₃ ends, before relaxing and in one cell of its face, in O₂, YO at 0.4 Å, Al₂ at 1.2 Å, YO₂ at 2.0 Å (the cut goes through a plane of YO₅, and leaves it partly filled, with O₂)", "Ga₂O₃ ends, before relaxing and in one cell of its face, in O, Ga at 0.4 Å, O at 0.8 Å, Ga at 1.2 Å"], "other_endings": ["in the same DFT with YAlO₃ ending in YO, O₂ at 0.5 Å, Al₂ at 1.3 Å, YO₂ at 2.1 Å (the cut goes through a plane of Y₂O₄, and leaves it partly filled, with YO₂), which ranks 0.22 J/m² behind: valence offset −0.50 eV, conduction offset −3.22 eV, dipole +1.22 eV and work of separation 2.72 J/m², with a bare ionisation energy of 7.38 eV for YAlO₃ and Ga–O nearest across (its joined cell's furthest atom, of O, moved 0.55 Å)"], "bonding": "shortest distance across 1.85 Å (Ga–O, the film's atom first); contacts within 1.17 times their covalent radii and 0.7 Å of both atoms' shortest: Ga–O 6.4 per nm² at 1.85–1.93 Å, O–Al 4.3 per nm² at 1.95–1.99 Å, O–Y 6.4 per nm² at 2.20–2.55 Å", "structure": {"cell_A": [[5.168, 0.0, 0.0], [0.0, 9.073, 0.0], [0.0, 0.0, 51.2]], "symbols": "O O Y O Al Al O Y O O O O Y O Al Al O Y O O O O Y O Al Al O Y O O O O Y O Al Al O Y O O O O Y O Al Al O Y O O O O Y O Al Al O Y O O O O Y O Al Al O Y O O O O Y O Al Al O Y O O O O Y O Al Al O Y O O O Ga O Ga O O Ga O Ga O O Ga O Ga O O Ga O Ga O O Ga O Ga O O Ga O Ga O O Ga O Ga O O Ga O Ga O O Ga O Ga O O Ga O Ga O O Ga O Ga O O Ga O Ga O O Ga O Ga O O Ga O Ga O O Ga O Ga O O Ga O Ga O O Ga O Ga O O Ga O Ga O", "substrate_atoms": 90, "positions_from_the_learned_potential_A": [[2.15, 6.54, 6.56], [4.31, 8.33, 6.77], [0.05, 6.35, 6.77], [4.18, 4.31, 6.79], [0.05, 3.44, 7.87], [2.79, 7.78, 7.65], [1.38, 2.34, 8.11], [0.0, 0.43, 8.44], [0.61, 4.95, 8.64], [3.74, 6.67, 8.75], [1.11, 7.57, 8.72], [2.96, 0.23, 8.76], [2.78, 4.7, 8.68], [4.06, 2.68, 9.0], [2.51, 1.8, 9.68], [0.07, 6.34, 9.8], [1.03, 0.92, 10.45], [2.52, 8.02, 10.63], [2.13, 3.39, 10.62], [4.14, 5.14, 10.82], [1.53, 6.01, 10.9], [4.73, 7.77, 10.94], [5.09, 3.11, 11.09], [3.63, 1.17, 11.19], [5.16, 0.24, 11.9], [2.58, 4.79, 11.85], [1.52, 8.41, 12.61], [0.06, 6.43, 12.76], [0.43, 1.8, 12.89], [3.65, 3.61, 12.98], [1.07, 4.4, 12.99], [3.01, 6.21, 13.07], [2.64, 1.57, 13.21], [4.1, 8.67, 13.36], [2.58, 7.76, 14.06], [0.0, 3.23, 14.06], [1.07, 6.86, 14.76], [2.52, 4.88, 14.91], [2.15, 0.25, 15.04], [4.1, 2.06, 15.13], [1.52, 2.85, 15.14], [4.74, 4.65, 15.23], [5.11, 0.02, 15.36], [3.65, 7.11, 15.51], [0.0, 6.21, 16.21], [2.58, 1.67, 16.21], [1.52, 5.31, 16.91], [0.06, 3.33, 17.06], [0.43, 7.77, 17.2], [3.65, 0.5, 17.28], [1.07, 1.29, 17.29], [3.01, 3.1, 17.38], [2.64, 7.54, 17.51], [4.1, 5.56, 17.66], [2.58, 4.66, 18.36], [0.0, 0.12, 18.36], [1.07, 3.75, 19.07], [2.52, 1.78, 19.22], [2.15, 6.22, 19.35], [4.1, 8.02, 19.44], [1.52, 8.81, 19.44], [4.74, 1.55, 19.53], [5.11, 5.99, 19.66], [3.65, 4.01, 19.81], [0.01, 3.11, 20.53], [2.58, 7.65, 20.52], [1.53, 2.21, 21.23], [0.05, 0.25, 21.41], [0.44, 4.68, 21.48], [3.64, 6.46, 21.58], [1.04, 7.29, 21.6], [3.0, 0.01, 21.64], [2.66, 4.42, 21.8], [4.12, 2.46, 21.96], [2.63, 1.54, 22.72], [5.15, 6.08, 22.67], [1.09, 0.67, 23.42], [2.51, 7.82, 23.5], [2.21, 3.09, 23.67], [4.09, 4.82, 23.74], [1.54, 5.74, 23.71], [4.68, 7.46, 23.87], [5.13, 2.73, 24.0], [3.76, 0.85, 24.04], [5.14, 9.03, 24.9], [2.46, 4.55, 24.72], [1.51, 8.01, 25.45], [0.04, 6.13, 25.65], [0.88, 4.07, 25.62], [3.14, 5.43, 26.14], [4.24, 0.44, 44.64], [2.66, 0.93, 43.98], [1.37, 2.25, 43.9], [2.41, 3.79, 43.47], [4.28, 4.01, 43.29], [3.44, 1.78, 42.41], [0.06, 2.49, 42.39], [1.54, 3.85, 41.76], [2.67, 0.66, 41.15], [0.84, 1.32, 41.02], [4.45, 3.53, 40.51], [2.67, 4.2, 40.2], [3.71, 1.0, 39.64], [0.09, 2.34, 39.25], [1.88, 3.03, 38.9], [0.86, 0.64, 38.46], [2.65, 1.33, 38.11], [4.23, 2.65, 37.65], [2.65, 3.97, 37.2], [0.86, 4.66, 36.85], [1.88, 2.27, 36.41], [0.09, 2.96, 36.06], [3.68, 4.28, 35.6], [2.67, 1.07, 35.14], [4.47, 1.76, 34.79], [0.86, 3.9, 34.35], [2.65, 4.59, 34.0], [1.65, 1.37, 33.54], [0.07, 2.7, 33.09], [3.44, 3.39, 32.74], [4.47, 0.99, 32.3], [2.67, 1.68, 31.96], [1.08, 3.01, 31.5], [2.68, 4.33, 31.08], [1.88, 0.51, 30.67], [3.42, 2.63, 30.27], [0.03, 3.34, 29.96], [1.74, 4.65, 29.49], [2.5, 1.56, 28.97], [0.59, 1.98, 28.76], [4.74, 4.26, 28.18], [0.03, 0.27, 27.76], [0.2, 1.43, 26.14], [0.73, 2.99, 27.12], [2.59, 2.88, 27.49], [1.66, 4.97, 44.64], [0.07, 5.47, 43.98], [3.95, 6.79, 43.9], [4.99, 8.33, 43.47], [1.69, 8.54, 43.29], [0.86, 6.32, 42.41], [2.64, 7.02, 42.39], [4.12, 8.39, 41.76], [0.08, 5.19, 41.15], [3.42, 5.86, 41.02], [1.86, 8.07, 40.51], [0.08, 8.73, 40.2], [1.13, 5.53, 39.64], [2.67, 6.88, 39.25], [4.47, 7.57, 38.9], [3.44, 5.18, 38.46], [0.07, 5.87, 38.11], [1.65, 7.19, 37.65], [0.07, 8.51, 37.2], [3.44, 0.13, 36.85], [4.47, 6.81, 36.41], [2.67, 7.5, 36.06], [1.09, 8.82, 35.6], [0.09, 5.6, 35.14], [1.88, 6.29, 34.79], [3.44, 8.44, 34.35], [0.07, 0.05, 34.0], [4.23, 5.91, 33.54], [2.65, 7.24, 33.09], [0.86, 7.92, 32.74], [1.88, 5.53, 32.3], [0.1, 6.25, 31.98], [3.69, 7.57, 31.48], [0.08, 8.89, 31.0], [4.49, 5.04, 30.7], [0.89, 7.23, 30.24], [2.69, 7.87, 29.88], [4.14, 0.11, 29.33], [0.18, 5.96, 29.03], [3.51, 6.63, 28.6], [1.86, 8.94, 28.12], [2.89, 4.76, 27.95], [1.16, 6.34, 27.5], [2.54, 7.57, 26.99], [4.26, 8.23, 26.46]], "relaxed_positions_A": [[2.15, 6.54, 6.56], [4.31, 8.33, 6.77], [0.05, 6.35, 6.77], [4.18, 4.31, 6.79], [0.05, 3.44, 7.87], [2.79, 7.78, 7.65], [1.38, 2.34, 8.11], [0.0, 0.43, 8.44], [0.61, 4.95, 8.64], [3.74, 6.67, 8.75], [1.11, 7.57, 8.72], [2.96, 0.23, 8.76], [2.78, 4.7, 8.68], [4.06, 2.68, 9.0], [2.51, 1.8, 9.68], [0.07, 6.34, 9.8], [1.03, 0.92, 10.45], [2.52, 8.02, 10.63], [2.13, 3.39, 10.62], [4.14, 5.14, 10.82], [1.53, 6.01, 10.9], [4.73, 7.77, 10.94], [5.09, 3.11, 11.09], [3.63, 1.17, 11.19], [5.16, 0.24, 11.9], [2.58, 4.79, 11.85], [1.52, 8.41, 12.61], [0.06, 6.43, 12.76], [0.43, 1.8, 12.89], [3.65, 3.61, 12.98], [1.07, 4.4, 12.99], [3.01, 6.21, 13.07], [2.64, 1.57, 13.21], [4.1, 8.67, 13.36], [2.58, 7.76, 14.06], [0.0, 3.23, 14.06], [1.07, 6.86, 14.76], [2.52, 4.88, 14.91], [2.15, 0.25, 15.04], [4.1, 2.06, 15.13], [1.52, 2.85, 15.14], [4.74, 4.65, 15.23], [5.11, 0.02, 15.36], [3.65, 7.11, 15.51], [0.0, 6.21, 16.21], [2.58, 1.67, 16.21], [1.52, 5.31, 16.91], [0.06, 3.33, 17.06], [0.43, 7.77, 17.2], [3.65, 0.5, 17.28], [1.07, 1.29, 17.29], [3.01, 3.1, 17.38], [2.64, 7.54, 17.51], [4.1, 5.56, 17.66], [2.58, 4.66, 18.36], [0.0, 0.12, 18.36], [1.07, 3.75, 19.07], [2.52, 1.78, 19.22], [2.15, 6.22, 19.35], [4.1, 8.02, 19.44], [1.52, 8.81, 19.44], [4.74, 1.55, 19.53], [5.11, 5.99, 19.66], [3.65, 4.01, 19.81], [0.01, 3.11, 20.52], [2.58, 7.65, 20.51], [1.52, 2.21, 21.24], [0.05, 0.24, 21.39], [0.44, 4.68, 21.5], [3.64, 6.46, 21.59], [1.04, 7.28, 21.61], [2.99, 0.02, 21.65], [2.66, 4.41, 21.79], [4.12, 2.46, 21.96], [2.63, 1.54, 22.72], [5.15, 6.08, 22.67], [1.09, 0.66, 23.43], [2.51, 7.82, 23.49], [2.2, 3.09, 23.67], [4.09, 4.82, 23.75], [1.53, 5.74, 23.73], [4.67, 7.46, 23.88], [5.13, 2.72, 23.99], [3.75, 0.85, 24.05], [5.14, 9.03, 24.89], [2.46, 4.55, 24.71], [1.5, 8.01, 25.45], [0.04, 6.12, 25.64], [0.88, 4.05, 25.63], [3.14, 5.42, 26.14], [4.25, 0.44, 44.65], [2.66, 0.93, 43.98], [1.37, 2.25, 43.9], [2.42, 3.79, 43.47], [4.28, 4.01, 43.29], [3.45, 1.78, 42.41], [0.06, 2.49, 42.4], [1.55, 3.85, 41.76], [2.67, 0.66, 41.15], [0.84, 1.32, 41.02], [4.45, 3.53, 40.52], [2.67, 4.2, 40.2], [3.72, 1.0, 39.65], [0.09, 2.34, 39.25], [1.89, 3.03, 38.9], [0.86, 0.64, 38.46], [2.66, 1.33, 38.11], [4.24, 2.65, 37.66], [2.66, 3.97, 37.2], [0.86, 4.66, 36.85], [1.89, 2.27, 36.41], [0.09, 2.96, 36.06], [3.68, 4.28, 35.6], [2.68, 1.07, 35.14], [4.47, 1.76, 34.79], [0.86, 3.9, 34.36], [2.66, 4.59, 34.01], [1.66, 1.37, 33.55], [0.08, 2.7, 33.09], [3.45, 3.39, 32.74], [4.47, 0.99, 32.3], [2.67, 1.68, 31.96], [1.09, 3.01, 31.51], [2.69, 4.33, 31.08], [1.88, 0.5, 30.68], [3.42, 2.62, 30.28], [0.03, 3.33, 29.95], [1.74, 4.65, 29.5], [2.51, 1.56, 28.97], [0.6, 1.97, 28.77], [4.73, 4.25, 28.2], [0.03, 0.26, 27.75], [0.2, 1.41, 26.17], [0.74, 2.97, 27.12], [2.6, 2.87, 27.5], [1.66, 4.97, 44.65], [0.08, 5.46, 43.98], [3.95, 6.79, 43.9], [5.0, 8.33, 43.47], [1.7, 8.54, 43.29], [0.86, 6.32, 42.41], [2.65, 7.02, 42.4], [4.13, 8.39, 41.76], [0.09, 5.19, 41.15], [3.43, 5.86, 41.02], [1.87, 8.07, 40.52], [0.09, 8.73, 40.2], [1.13, 5.53, 39.65], [2.68, 6.88, 39.25], [4.47, 7.57, 38.9], [3.45, 5.18, 38.46], [0.08, 5.87, 38.11], [1.66, 7.19, 37.66], [0.08, 8.51, 37.2], [3.45, 0.13, 36.85], [4.47, 6.81, 36.41], [2.68, 7.5, 36.06], [1.1, 8.82, 35.6], [0.09, 5.6, 35.14], [1.89, 6.29, 34.79], [3.45, 8.44, 34.36], [0.08, 0.05, 34.01], [4.24, 5.91, 33.55], [2.66, 7.23, 33.09], [0.86, 7.92, 32.74], [1.89, 5.53, 32.3], [0.1, 6.25, 31.97], [3.7, 7.57, 31.48], [0.08, 8.9, 30.99], [4.5, 5.03, 30.72], [0.89, 7.22, 30.25], [2.69, 7.87, 29.87], [4.15, 0.11, 29.34], [0.17, 5.96, 29.02], [3.51, 6.62, 28.62], [1.86, 8.92, 28.14], [2.89, 4.76, 27.94], [1.17, 6.33, 27.51], [2.54, 7.57, 26.98], [4.27, 8.21, 26.47]], "largest_force_eV_per_A": 0.057}, "notes_on_the_results": {"warnings": ["YAlO₃'s bare levels, and so the dipole, are those of its partly filled plane, and may be far from a real surface's. So may the line-up, where the crystals hardly bond.", "The joined cell has rearranged, moving an atom of O in Ga₂O₃ by 2.1 Å, and another search could end elsewhere."]}, "run_times": ["structure search with the learned potential PET-MAD and D3 (180 atoms): 647 s on 16 vCPUs (Intel Xeon).", "r²SCAN+rVV10 potentials and edges of a bulk crystal in our DFT code, 2 runs (10 to 20 atoms): 5 to 11 s each on 16 vCPUs (AMD EPYC).", "HSE06 band edges of a bulk crystal in our DFT code, 2 runs (10 to 20 atoms): 7 to 8 s each on 16 vCPUs (AMD EPYC).", "r²SCAN+rVV10 relaxation of a slab in our DFT code, 5 runs (90 to 180 atoms): 63 to 627 s each on 16 vCPUs (Intel Xeon).", "r²SCAN+rVV10 single point of a slab in our DFT code, 5 runs (90 to 180 atoms): 57 to 226 s each on 16 vCPUs (AMD EPYC, Intel Xeon)."]}